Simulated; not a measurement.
{"formula": "Ca7In3O2", "space_group": "Cmmm", "property": "orbital make-up of the electronic states", "method": {"name": "r²SCAN, with Löwdin's projections of the states", "program": "our DFT code", "known_error": "In our tests on 61 crystals, our DFT code and VASP agreed within 0.05 eV on a centre and 1 point on a share nine times in ten, but another choice of orbitals often changes a share by 10 to 60% of itself, and typically moves a centre by 0.1 eV, or by 0.3 for an early metal's d and 0.7 for a metal's p."}, "notes": ["Our DFT code projects the states on free atoms' orbitals, made orthogonal by Löwdin's method, and our own script averages over energy, so counts and shares are approximate.", "A shell's centre is the mean energy of the middle 80% of its filled states, over all its element's atoms, and its marks are the means around their 10% and 90% points. Its count includes its share of the bonds, so a formally empty shell has one too.", "What a shell has below the lowest energy that is counted, as in the 2s bands of N, O and F, is left out, so its count can be short.", "Energies are from the Fermi level, and states are counted down to −12 eV, or −17 for In 5s. A shell may have gaps between its marks, so its centre is a mean and needn't be a level. Weight in a distant band can pull a mark far out, and the centre too.", "Densities of states are of both spins, and are converged to about 5%, except beside narrow peaks and in dips. Those at the Fermi level are averaged over about 0.1 eV, so beside a steep edge they take in its tail.", "The rest of the states lies in shells that aren't named, such as most elements' outer s, or in no orbital, as between the atoms. Most metals' empty p shells aren't projected on, so their neighbours' counts and shares take in part of that weight.", "The empty d shell of Ca is projected on for the shares, and not for the counts.", "The d shell of Ca is wide enough to take in part of the neighbours' states, so its weight at the Fermi level can be too high.", "These states are calculated without spin–orbit coupling, which would split In 5p."], "caution": "The crystal's structure or ground state is in some doubt; see the notes after the results.", "structure": {"cell": {"a": 4.791, "b": 23.877, "c": 4.947}, "sites": [["Ca", "2a", 0, 0, 0], ["Ca", "4i", 0, 0.2003, 0], ["Ca", "4i", 0, 0.4001, 0], ["Ca", "4j", 0, 0.1004, 0.5], ["In", "2c", 0.5, 0, 0.5], ["In", "4j", 0, 0.2931, 0.5], ["O", "4i", 0, 0.1027, 0]], "relaxed_in": "r²SCAN", "starting_structure": "a guess, made by putting other elements into another crystal's structure, and relaxing or resizing it with learned potentials"}, "values": {"filled_shells": {"In 5s": {"electrons_per_atom": 1.5, "centre_eV": -5.24, "lower_mark_eV": -6.7, "upper_mark_eV": -3.1}, "In 5p": {"electrons_per_atom": 3.4, "centre_eV": -1.2, "lower_mark_eV": -3.3, "upper_mark_eV": -0.3}, "O 2p": {"electrons_per_atom": 5.4, "centre_eV": -4.79, "lower_mark_eV": -5.3, "upper_mark_eV": -4.3}}, "states_at_the_fermi_level_per_eV_per_atom": 0.29, "mean_states_per_eV_per_atom_in_ranges_from_the_fermi_level": {"−1.5 to 0 eV": 0.5, "−0.3 to 0 eV": 0.37, "0 to 0.3 eV": 0.2, "0 to 1.5 eV": 0.27}, "shares_at_the_fermi_level_percent": {"Ca 3d": 52, "In 5p": 43, "In 5s": 1, "the rest": 4}, "states_at_the_fermi_level_per_eV_per_atom_of_its_element": {"Ca 3d": 0.26, "In 5s": 0.009, "In 5p": 0.5, "O 2p": 0.005}}, "ground_state": {"method": "r²SCAN", "program": "our DFT code", "energy_above_hull_meV_per_atom": 0, "magnetic_order": "ferromagnetic", "kind_of_order_is_decided_in_this_method": false}, "notes_on_the_results": {"notes": ["Within 1.5 eV of the Fermi level the density of states, per eV and atom and averaged over about 0.1 eV, is highest (0.66) at −0.50 eV. It stays above half of that from −1.93 to −0.03 eV. Within 1.5 eV of the Fermi level it is lowest (0.072) at +0.55 eV.", "The remaining notes are on the crystal's structure and ground state.", "DFT often gives a metal weak moments that the real one lacks, so this one's may not be real."]}, "run_times": {"this_property": ["Our DFT code, r²SCAN single point with density of states, 6 runs (12 atoms, 2,548-point k-mesh for the density of states, spin-polarised): from 91 s (448 k-points) to 3.7 min (1,584 k-points) on 16 vCPUs (AMD EPYC), summing to 14 min.", "Of these, the runs added for the analysis of the shells (methods run: r²SCAN) used 1.9 vCPU-hours.", "Of these, the runs added for the analysis of the Fermi level (methods run: r²SCAN) used 1.8 vCPU-hours.", "A calculation may also rest on runs that weren't added for it."]}}